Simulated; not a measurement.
{"reaction": "SiH2I2 + Al(C2H5)3 → SiHI2CH2CH3 + AlH(C2H5)2", "what": "Exchange of ligands in the gas: H on Si changes places with C2H5 on the Al of Al(C2H5)3.", "about": "One reaction of two uncharged molecules in the gas. The first is a precursor for atomic layer or chemical vapour deposition, a fragment of one or the product of its earlier exchanges, and the other a co-reactant, etchant, by-product or radical that it may meet. Such reactions run where doses overlap, and are only analogues of those on a surface. The reaction was listed by rule, so the same pair may react faster in another way, and its molecules may never have been made. Each is taken as a monomer, though some, such as BH3 and many of Al's, dimerise. Formulas show which atoms are joined, and no multiple bonds.", "method": {"program": "PySCF 2.15.1, in Gaussian basis sets with density fitting. Elements beyond Kr have scalar-relativistic core potentials, and lighter ones no relativity.", "search": "The learned potential OrbMol-v2 searched each molecule's shapes, conformers and spins. It sought the path from random guesses with the bonds half made, and by drawing the free molecules together, and followed each saddle down on both sides. Isomers of one complex are taken to interconvert freely.", "structures": "The lowest few forms of each molecule and the lowest path's saddles were relaxed in ωB97X-D3(BJ), in def2-TZVP with def2-SVP on C and H. So were that path's intermediates, and the reactants' complex and the deepest one where the potential binds them by over 34 kJ/mol, in one whole spin. That functional also gave the harmonic vibrations (by finite differences), the dipoles, the Mayer bond orders and the Hirshfeld charges, whose free atoms are spherical, spin-restricted Hartree–Fock ones.", "energies": "Single points on those structures in def2-TZVPD, with no counterpoise correction. ωB97M-V is the main method, and each molecule has the spin that is lowest in it. Open shells are unrestricted, and so is a singlet saddle, pair's complex or molecule with a partly filled d shell, where ωB97X-D3(BJ) finds that lower. Those states were tested for stability only in that functional, from which the others start. The d⁰ molecules of Cr, Ru and Os were tested too, unless a doubt says otherwise, but are taken as open shells only where all four functionals prefer that by 8 kJ/mol or more, since exact exchange favours it. Other singlet molecules are restricted and untested. r²SCAN has no exact exchange, and usually puts barriers too low. Spin–orbit coupling is left out, but for the levels of free O, OH and halogen atoms, which are from separate first-order PBE0 runs in our DFT code.", "CCSD(T)": "On restricted Hartree–Fock orbitals with a frozen core, in def2-TZVPP, plus MP2's change on going to def2-QZVPP. It isn't extrapolated to a complete basis. Transition metals' outer s and p shells, and the d shells of Ga to Br and In to I, are correlated in these valence bases with no counterpoise correction, which overbinds their saddles and complexes (by up to 26 kJ/mol, or 39%, in a few tests in MP2).", "thermal_terms": "Ideal gases at 1 bar, of rigid rotors with unscaled harmonic vibrations, each in one conformer. The entropy of modes under about 100 cm⁻¹ is damped by Grimme's formula. All the methods share these terms.", "rates": "Transition-state theory from the free reactants over each saddle, with Eckart's tunnelling. That is in series with their meeting, as hard spheres 5 Å across, and with the products' parting, by detailed balance with such a meeting (or for a single product, with its falling apart at kT/h). They're forward rates, in the limit of high pressure, with any complex in a steady state. An error of 10 kJ/mol changes one eightfold at 300 °C. The shared entropies' error can be tenfold too, and isn't in the spread."}, "known_errors": ["Against measurements on small molecules, ωB97M-V missed three of our five marks. Its reaction enthalpies are off by 7 kJ/mol on average (8%) in 27 cases with no transition metal, which passed, and by 20 (24%) in 14 with one, which missed. Its 16 rates of abstraction are off threefold on average, which passed. Its 12 other rates are off twentyfold, and their changes between like cases by 106%, which missed. The worst are its only two of transition metals: Ti(NMe2)4 with NH3 is ten million times too slow, for no known reason, and Fe(CO)4 with H2, which changes spin, 20,000 times too fast. Its 20 activation energies are off by 7 kJ/mol (42%), which missed. In that order CCSD(T), which lacks that Ti case, is off by 6%, 16%, elevenfold, eightfold and 21%. Four more cases have no calculated rate. Nearly all the rates are of silanes and germanes, and none is of Mo, W, Ru, Rh or Ir, nor of an exchange between centres, a silylation, an addition to an oxo or a transfer of O.", "In 47 random cases with a rate, most of them small, a separate search from other random starts gave one over ten times higher in 1 (2%), by 300,000 times, and over ten times lower in 2.", "DFT refines only the potential's lowest saddle for a stage, unless that fails. "], "molecules": {"SiH2I2": {"spin": "singlet", "reacting_bonds": ["Si–H 1.48 Å, order 0.94"], "charges_e": ["Si +0.24"], "dipole_D": 0.84, "symmetry_number": 2}, "Al(C2H5)3": {"spin": "singlet", "reacting_bonds": ["Al–C 1.96 Å, order 1.03"], "charges_e": ["Al +0.57"], "dipole_D": 0.0, "symmetry_number": 3}, "SiHI2CH2CH3": {"spin": "singlet", "reacting_bonds": ["Si–C 1.86 Å, order 1.11"], "charges_e": ["Si +0.27"], "dipole_D": 1.95, "symmetry_number": 1}, "AlH(C2H5)2": {"spin": "singlet", "reacting_bonds": ["Al–H 1.60 Å, order 0.95"], "charges_e": ["Al +0.54"], "dipole_D": 0.71, "symmetry_number": 1}}, "reaction_enthalpy_at_298_K_kJ_mol": {"ωB97M-V": -24.7, "PW6B95-D3(BJ)": -23.5, "PBE0-D3(BJ)": -24.6, "r²SCAN-D4": -21.5, "CCSD(T)": -24.8, "range": "3.3 kJ/mol, 14% of their mean size", "signs": "agree"}, "of_which_zero_point_kJ_mol": 0.0, "reaction_entropy_at_298_K_J_mol_K": 4.7, "ωB97M-V_reaction_free_energy_at_1_bar_kJ_mol": {"100 °C": -26.6, "200 °C": -27.5, "300 °C": -28.4, "400 °C": -29.4}, "paths": [{"whole_spin": "singlet", "tries": 208, "path": "The lowest found. A lower one may exist.", "stages": [{"saddle_between": "the reactants' complex and the products' complex, by descents on the potential, whose saddle is like this one", "imaginary_mode_cm-1": "98i", "enthalpy_over_the_free_reactants_at_298_K_kJ_mol": {"ωB97M-V": 53.1, "PW6B95-D3(BJ)": 37.5, "PBE0-D3(BJ)": 34.9, "r²SCAN-D4": 42.7, "range": "18.2 kJ/mol, 43% of their mean size", "signs": "agree"}, "of_which_zero_point_kJ_mol": 11.9, "entropy_at_298_K_J_mol_K": -209.2, "parting": ["Si–H 1.58 Å, order 0.53", "Al–C 2.12 Å, order 0.55"], "forming": ["Si–C 2.19 Å, order 0.59", "Al–H 1.72 Å, order 0.37"], "other_bonds_between_the_two": ["Si–Al 2.58 Å, order 0.28"], "charge_on_the_first_reactants_atoms_e": -0.12, "structure_Å": "I 0.00 0.00 0.00; Si -1.90 0.09 -1.62; H -2.35 -1.21 -0.83; H -1.11 0.84 -2.62; I -3.58 1.58 -0.72; Al -3.32 -2.04 -1.97; C -2.28 -3.64 -2.35; H -2.67 -4.46 -1.72; H -2.47 -3.97 -3.39; C -0.77 -3.47 -2.12; H -0.19 -4.38 -2.40; H -0.54 -3.26 -1.06; H -0.34 -2.64 -2.70; C -2.88 -0.60 -3.46; H -3.20 0.45 -3.55; H -3.84 -1.11 -3.73; C -1.84 -0.95 -4.53; H -1.66 -2.03 -4.57; H -2.18 -0.63 -5.53; H -0.88 -0.45 -4.33; C -5.16 -1.91 -1.33; H -5.60 -0.94 -1.59; H -5.76 -2.67 -1.87; C -5.26 -2.15 0.19; H -6.31 -2.14 0.54; H -4.83 -3.12 0.49; H -4.73 -1.36 0.75"}], "lowest_complexes_found": [{"what": "the products' complex", "enthalpy_over_the_free_reactants_at_298_K_kJ_mol": {"ωB97M-V": -64.6, "PW6B95-D3(BJ)": -68.4, "PBE0-D3(BJ)": -68.9, "r²SCAN-D4": -59.1, "range": "9.8 kJ/mol, 15% of their mean size", "signs": "agree"}, "entropy_at_298_K_J_mol_K": -178.7, "parting": ["Si–H 2.96 Å, order 0.04", "Al–C 3.86 Å, order 0.00"], "forming": ["Si–C 1.85 Å, order 1.11", "Al–H 1.61 Å, order 0.91"], "other_bonds_between_the_two": ["I–Al 2.84 Å, order 0.35"], "charge_on_the_first_reactants_atoms_e": 0.08}, {"what": "the reactants' complex", "enthalpy_over_the_free_reactants_at_298_K_kJ_mol": {"ωB97M-V": -30.0, "PW6B95-D3(BJ)": -37.0, "PBE0-D3(BJ)": -32.4, "r²SCAN-D4": -24.0, "range": "13.0 kJ/mol, 42% of their mean size", "signs": "agree"}, "entropy_at_298_K_J_mol_K": -177.2, "parting": ["Si–H 1.47 Å, order 0.93", "Al–C 1.97 Å, order 1.03"], "forming": ["Si–C 3.79 Å, order 0.00", "Al–H 3.29 Å, order 0.00"], "other_bonds_between_the_two": ["I–Al 2.90 Å, order 0.30"], "charge_on_the_first_reactants_atoms_e": 0.26}]}], "rates": {"°C": [100, 200, 300, 400], "log10_rate_constant_cm3_per_molecule_and_s": {"ωB97M-V": [-24.8, -23.0, -21.9, -21.0], "PW6B95-D3(BJ)": [-22.6, -21.3, -20.4, -19.8], "PBE0-D3(BJ)": [-22.2, -21.0, -20.2, -19.6], "r²SCAN-D4": [-23.3, -21.9, -20.9, -20.2], "range": [2.6, 2.0, 1.7, 1.4]}, "ωB97M-V_log10_chance_per_collision": [-15.2, -13.5, -12.3, -11.5], "ωB97M-V_limited_at_300_°C_by": "a saddle", "ωB97M-V_tunnelling_factor_at_the_highest_saddle": [1.0, 1.0, 1.0, 1.0]}, "run_times": ["search over shapes, conformers and spins, with the learned potential OrbMol-v2, 4 runs (5 to 22 atoms): 13 to 98 s each on 4 vCPUs (AMD EPYC).", "ωB97X-D3(BJ) relaxations and vibrations, and single points in four functionals, in PySCF, 2 runs (5 to 16 atoms): 118 to 481 s each on 4 vCPUs (AMD EPYC, Intel Xeon).", "ωB97X-D3(BJ) relaxations and vibrations, and single points in four functionals, in PySCF, 2 runs (11 to 22 atoms): 305 to 856 s each on 8 vCPUs (AMD EPYC).", "search for a reaction's path, with the learned potential OrbMol-v2, 2 runs (27 atoms): 1,466 to 1,781 s each on 16 vCPUs (AMD EPYC).", "ωB97X-D3(BJ) saddle search and vibrations, and single points in four functionals, in PySCF (27 atoms): 2,444 s on 16 vCPUs (AMD EPYC).", "ωB97X-D3(BJ) relaxation of a complex, its vibrations, and single points in four functionals, in PySCF, 2 runs (27 atoms): 3,272 to 3,855 s each on 16 vCPUs (AMD EPYC).", "CCSD(T) in a triple-zeta basis, and MP2 in that and a quadruple-zeta one, in PySCF (5 atoms): 122 s on 8 vCPUs (AMD EPYC).", "CCSD(T) in a triple-zeta basis, and MP2 in that and a quadruple-zeta one, in PySCF (22 atoms): 1,993 s on 32 vCPUs (AMD EPYC).", "CCSD(T) in a triple-zeta basis, and MP2 in that and a quadruple-zeta one, in PySCF, 2 runs (11 to 16 atoms): 647 to 962 s each on 16 vCPUs (AMD EPYC)."]}